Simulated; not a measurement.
{"formula": "Ba3Sc2TeO9", "space_group": "P6_3mc", "property": "band gap", "method": {"name": "HSE06, without phonons or spin–orbit coupling, but for the values that name the coupling", "program": "dft"}, "notes": ["The change that spin–orbit coupling makes to the gap is from HSE06 made self-consistent with it."], "values": {"band_gap_eV": 4.97, "gap_type": "direct", "valence_top_at": "Γ", "conduction_bottom_at": "Γ", "least_direct_gap_eV": 4.97, "band_gap_with_spin_orbit_eV": 4.97, "least_direct_gap_with_spin_orbit_eV": 4.97}, "structure": {"cell": {"a": 5.89, "c": 14.598}, "sites": [["Ba", "2a", 0, 0, 0], ["Ba", "2b", "1/3", "2/3", 0.1515], ["Ba", "2b", "1/3", "2/3", 0.836], ["Sc", "2a", 0, 0, 0.2405], ["Sc", "2b", "1/3", "2/3", 0.5986], ["Te", "2b", "1/3", "2/3", 0.4018], ["O", "6c", 0.1631, 0.8369, 0.6629], ["O", "6c", 0.1765, 0.8235, 0.3286], ["O", "6c", 0.4838, 0.5162, 0.4839]], "relaxed_in": "r²SCAN", "starting_structure": "a guess, made by putting other elements into another crystal's structure, and relaxing or resizing it with learned potentials"}, "ground_state": {"method": "r²SCAN", "program": "dft", "energy_above_hull_meV_per_atom": 0, "band_gap_eV": 3.98, "band_gap_with_spin_orbit_eV": 3.98, "magnetic_order": "none"}, "notes_on_the_results": {"on_the_method": {"known_error": "In our tests on crystals other than halides to which it gave 4 to 6 eV, HSE06 missed 14 measured band gaps by 0.4 eV on average, nearly always too narrow, and 28 edges of absorption by as much, either way."}}, "run_times": {"this_property": ["HSE06 single point with band energies (30 atoms, 32 k-points, bands at 2 k-points): 66 s on 16 vCPUs (AMD EPYC).", "HSE06 single point (30 atoms, 18 k-points): 29 s on 16 vCPUs (AMD EPYC).", "HSE06+SOC single point (30 atoms, 18 k-points): 1.9 min on 32 vCPUs (AMD EPYC).", "Together these used 85 vCPU-minutes."]}}